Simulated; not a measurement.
{"formula": "Fr4Ca3H10", "space_group": "I4/mmm", "property": "Bader charges", "method": {"name": "r²SCAN, with Bader's analysis of the density", "program": "our DFT code", "known_error": "In our tests on over 100 crystals, our DFT code's and VASP's mean charges of an element differed by 0.01 e in the median, and by about 0.3 e at most, in perchlorates, where our DFT code's match a calculation with all the electrons."}, "notes": ["A Bader charge is not an oxidation state: in a salt it's usually smaller, and in an alloy it also counts how the atoms share the space.", "Our own script averages the atoms' charges, and gives any maximum of the density on a bond between two like atoms of a non-metal or metalloid to those atoms.", "The values leave out spin–orbit coupling.", "The remaining notes are on the crystal's structure and ground state.", "Nearly all the compounds of Fr from which the hull is built are copies of like elements' compounds, so a missing competing phase is likelier than usual.", "The gap in r²SCAN is typically 20 to 30% too narrow, by our tests."], "structure": {"cell": {"a": 4.639, "c": 34.432}, "sites": [["Fr", "4e", 0, 0, 0.2962], ["Fr", "4e", 0, 0, 0.4324], ["Ca", "2a", 0, 0, 0], ["Ca", "4e", 0, 0, 0.1352], ["H", "4c", 0, 0.5, 0], ["H", "4e", 0, 0, 0.0674], ["H", "4e", 0, 0, 0.2015], ["H", "8g", 0, 0.5, 0.1358]], "relaxed_in": "r²SCAN", "starting_structure": "a guess, made by putting other elements into another crystal's structure, with its cell estimated from like compounds, by learned potentials and a fit to DFT's volumes"}, "values": {"mean_charges_e": {"Fr": 0.76, "Ca": 1.52, "H": -0.76}, "mean_basin_volumes_Å3": {"Fr": 42.2, "Ca": 14.7, "H": 15.7}}, "ground_state": {"method": "r²SCAN", "program": "our DFT code", "energy_above_hull_meV_per_atom": 7, "magnetic_order": "none"}, "run_times": {"this_property": ["Our DFT code, r²SCAN single point with Bader charges (17 atoms, 128 k-points): 27 s on 4 vCPUs (Intel Xeon)."]}}